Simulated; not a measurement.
{"formula": "Cm2GeMoO8", "space_group": "I-4", "property": "orbital make-up of the electronic states", "method": {"name": "r²SCAN, with Löwdin's projections of the states", "program": "our DFT code", "known_error": "In our tests on 61 crystals, our DFT code and VASP agreed within 0.05 eV on a centre and 1 point on a share nine times in ten, but another choice of orbitals often changes a share by 10 to 60% of itself, and typically moves a centre by 0.1 eV, or by 0.3 for an early metal's d and 0.7 for a metal's p."}, "notes": ["Our DFT code projects the states on free atoms' orbitals, made orthogonal by Löwdin's method, and our own script averages over energy, so counts and shares are approximate.", "A shell's centre is the mean energy of the middle 80% of its filled states, over all its element's atoms, and its marks are the means around their 10% and 90% points. Its count includes its share of the bonds, so a formally empty shell has one too.", "What a shell has below the lowest energy that is counted, as in the 2s bands of N, O and F, is left out, so its count can be short.", "Energies are from the valence-band top, and states are counted down to −12 eV, or −17 for Ge 4s. A shell may have gaps between its marks, so its centre is a mean and needn't be a level. Weight in a distant band can pull a mark far out, and the centre too.", "In reality the 5f states of Cm are much changed by spin–orbit coupling and by correlation, which are left out, so their figures are only a rough guide.", "The shares of the highest filled and the lowest empty state are means over any states that are degenerate with them. Those within 0.3 eV can differ, since a flatter band nearby can outweigh that state.", "The rest of the states lies in shells that aren't named, such as most elements' outer s, or in no orbital, as between the atoms. Most metals' empty p shells aren't projected on, so their neighbours' counts and shares take in part of that weight.", "The d shell of Cm is wide enough to take in part of the neighbours' states, so its weight in the filled states can be too high.", "The remaining notes are on the crystal's structure and ground state.", "Nearly all the compounds of Cm from which the hull is built are copies of like elements' compounds, so a missing competing phase is likelier than usual.", "The gap in r²SCAN is typically 20 to 30% too narrow, by our tests.", "With spin–orbit coupling a gap in r²SCAN is usually too narrow, so it needn't be nearer the real one than the gap without.", "r²SCAN can choose the wrong magnetic order, or give one to a crystal that really has none."], "structure": {"cell": {"a": 5.199, "c": 11.376}, "sites": [["Cm", "2a", 0, 0, 0], ["Cm", "2c", 0, 0.5, 0.25], ["Ge", "2b", 0, 0, 0.5], ["Mo", "2d", 0, 0.5, 0.75], ["O", "8g", 0.1479, 0.2466, 0.8305], ["O", "8g", 0.1591, 0.7609, 0.4148]], "relaxed_in": "r²SCAN", "starting_structure": "a guess, made by putting other elements into another crystal's structure, with its cell estimated from like compounds, by learned potentials and a fit to DFT's volumes"}, "values": {"filled_shells": {"Cm 6d": {"electrons_per_atom": 1.1, "centre_eV": -3.47, "lower_mark_eV": -5.8, "upper_mark_eV": -1.1}, "Cm 5f": {"electrons_per_atom": 7.1, "centre_eV": -0.63, "lower_mark_eV": -2.0, "upper_mark_eV": -0.2}, "Ge 4s": {"electrons_per_atom": 0.6, "centre_eV": -6.68, "lower_mark_eV": -8.9, "upper_mark_eV": -5.4}, "Ge 4p": {"electrons_per_atom": 1.0, "centre_eV": -3.76, "lower_mark_eV": -5.1, "upper_mark_eV": -2.2}, "Mo 4d": {"electrons_per_atom": 3.4, "centre_eV": -5.33, "lower_mark_eV": -5.9, "upper_mark_eV": -3.5}, "O 2p": {"electrons_per_atom": 4.8, "centre_eV": -2.88, "lower_mark_eV": -5.5, "upper_mark_eV": -0.7}}, "shares_within_0.3_eV_of_the_valence_band_top_percent": {"Cm 5f": 61, "O 2p": 35, "Cm 6d": 1, "Mo 4d": 1, "the rest": 1}, "shares_within_0.3_eV_of_the_conduction_band_bottom_percent": {"Mo 4d": 57, "O 2p": 30, "Cm 6d": 4, "Cm 5f": 4, "the rest": 4}, "shares_of_the_highest_filled_state_percent": {"Cm 5f": 57, "O 2p": 39, "Cm 6d": 1, "Mo 4d": 1, "the rest": 2}, "shares_of_the_lowest_empty_state_percent": {"Mo 4d": 59, "O 2p": 28, "Cm 6d": 8, "Cm 5f": 3, "the rest": 2}}, "ground_state": {"method": "r²SCAN", "program": "our DFT code", "energy_above_hull_meV_per_atom": 0, "magnetic_order": "ferrimagnetic"}, "notes_on_the_results": {"notes": ["The remaining notes are on the crystal's structure and ground state.", "Its opposed Cm moments are equal, as in an antiferromagnet, and it counts as ferrimagnetic only because no symmetry relates their sites."]}, "run_times": {"this_property": ["Our DFT code, r²SCAN single point with density of states (12 atoms, 6×6×6 k-mesh, 12×12×12 k-mesh for the density of states, spin-polarised): 1.9 min on 16 vCPUs (Intel Xeon)."]}}